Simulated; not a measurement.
{"formula": "Gd3VO7", "space_group": "C222_1", "property": "magnetic ground state among collinear orders", "method": {"name": "r²SCAN", "program": "dft", "known_error": "On compounds whose moments are Gd's in our tests, it told rightly whether a magnet has a net moment or is an antiferromagnet in 74 of 88, and gave a net moment to 14 of the 68 antiferromagnets. Its competing phases and elements may have used one too. Put on one zero, their energies agreed within 0.13 meV per atom in nine of ten, but about one magnetic run in fifty ended in another state."}, "notes": ["The moments are spins alone, and a site's is that within a sphere whose radius is about 0.4 of its atom's shortest bond.", "A label such as Gd1 counts that element's sites, in the structure's order.", "The gap in r²SCAN is typically 20 to 30% too narrow, by our tests."], "caution": "Some of these results are doubtful; see the notes after them.", "structure": {"cell": {"a": 7.574, "b": 10.435, "c": 7.337}, "sites": [["Gd", "4a", 0.0502, 0, 0], ["Gd", "8c", 0.2306, 0.2726, 0.7631], ["V", "4a", 0.5086, 0, 0], ["O", "4b", 0, 0.1296, 0.25], ["O", "4b", 0, 0.556, 0.25], ["O", "4b", 0, 0.8604, 0.25], ["O", "8c", 0.1612, 0.3776, 0.0475], ["O", "8c", 0.1961, 0.3777, 0.4795]], "relaxed_in": "r²SCAN", "starting_structure": "a guess, made by putting other elements into another crystal's structure, and relaxing or resizing it with learned potentials"}, "values": {"magnetic_order": "antiferromagnetic", "kind_of_order_is_decided_in_this_method": false, "net_moment_μB_per_formula_unit": 0.0, "site_moments_μB": {"Gd1": [6.86, -6.86], "Gd2": [6.83, -6.83]}, "list_of_orders": [{"order": "the ground state's order (spins opposed in none of the Gd1–Gd2 pairs at 3.48 Å, all of the Gd2–Gd2 pairs at 3.50 Å and all of the Gd1–Gd2 pairs at 3.60 Å)", "energy_meV_per_magnetic_atom": -3.4}, {"order": "spins opposed in all of the Gd1–Gd2 pairs at 3.48 Å, all of the Gd2–Gd2 pairs at 3.50 Å and all of the Gd1–Gd2 pairs at 3.60 Å", "energy_meV_per_magnetic_atom": -3.4}, {"order": "spins opposed in all of the Gd1–Gd2 pairs at 3.48 Å, all of the Gd2–Gd2 pairs at 3.50 Å and none of the Gd1–Gd2 pairs at 3.60 Å", "energy_meV_per_magnetic_atom": -3.2}, {"order": "parallel spins", "energy_meV_per_magnetic_atom": 0}]}, "ground_state": {"method": "r²SCAN", "program": "dft", "energy_above_hull_meV_per_atom": 75}, "notes_on_the_results": {"notes": ["By their coarse meshes of k-points, the list's energies can be several meV off.", "Learned potentials relaxed some other structures of this formula and put them higher, and DFT didn't calculate them, so one may still be lower.", "The magnetic order is undecided, since the lowest states are too close to rank with confidence. One of them has a net moment of 7.0 μB per formula unit, and the values are for another. Spins are parallel out to 3.48 Å, and opposed in all of the Gd2–Gd2 pairs at 3.50 Å and in all of the Gd1–Gd2 pairs at 3.60 Å.", "This is the lowest state found from 18 collinear starts. The list's distances and energies, per Gd, are from rougher runs with fewer k-points, on the structure relaxed from parallel spins. With the full k-points, and relaxed only where that promised a gain, this state lies 3.4 meV per Gd below parallel spins. Relaxing this order promised next to no gain, so its structure is the one to which the parallel start relaxed. The gap depends on the order: in r²SCAN and on the same k-points, another state, with a net moment of 7.0 μB per formula unit, has a gap that is 0.13 eV narrower. The list leaves out further states, from −3.0 up."]}}